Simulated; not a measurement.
{"formula": "Sr3Zn4", "space_group": "Immm", "property": "plasma frequency and Fermi velocity", "method": {"name": "r²SCAN", "program": "The DFT code and BoltzTraP2 26.3.1", "known_error": "In our tests on 28 metals, its plasma frequencies missed the measured ones by 13% in the median and were mostly too high, most of all in the magnets Fe and FeSn, at 1.7 and 2.6 times the measured."}, "notes": ["BoltzTraP2 interpolated the bands from 1235 irreducible k-points. The sums over the Fermi surface are at 300 K, without spin–orbit coupling. The plasma frequency is Drude's, unscreened. All electrons are taken to have one mean free path λ, which isn't calculated. Correlations that make electrons heavier are left out."], "caution": "The crystal's structure or ground state is in some doubt; see the notes after the results.", "structure": {"cell": {"a": 4.557, "b": 4.462, "c": 19.8}, "sites": [["Sr", "2a", 0, 0, 0], ["Sr", "4j", 0.5, 0, 0.1832], ["Zn", "4i", 0, 0, 0.4361], ["Zn", "4j", 0.5, 0, 0.3699]], "relaxed_in": "r²SCAN", "starting_structure": "a guess, made by putting other elements into another crystal's structure, and relaxing or resizing it with learned potentials"}, "values": {"plasma_frequency_eV": 4.0, "rms_fermi_velocity_1e5_m_per_s": 4.34, "resistivity_times_mean_free_path_1e-16_ohm_m2": 15.7, "lowest_plasma_frequency_eV": 3.39, "highest_plasma_frequency_eV": 4.52, "resistivity_times_mean_free_path_along_best_axis_1e-16_ohm_m2": 13.2, "resistivity_times_mean_free_path_along_worst_axis_1e-16_ohm_m2": 20.5}, "ground_state": {"method": "r²SCAN", "program": "dft", "energy_above_hull_meV_per_atom": 2, "magnetic_order": "none"}, "notes_on_the_results": {"notes": ["The plasma frequency is 4.52 eV along a, 4.00 along b and 3.39 along c, with a root mean square of 4.00. On their own k-mesh, these sums have 0.93 states per eV and atom at the Fermi level.", "The resistivity times λ is 13.2 × 10⁻¹⁶ Ω m² along a, 14.9 along b and 20.5 along c, with a harmonic mean of 15.7.", "The remaining notes are on the crystal's structure and ground state.", "Learned potentials relaxed some other structures of this formula and put them higher, and DFT didn't calculate them, so one may still be lower."]}, "run_times": {"this_property": ["r²SCAN single point with band energies (7 atoms, 243 k-points, bands at 76 k-points): 25 s on 4 vCPUs (AMD EPYC).", "r²SCAN single point with band energies, 6 runs (7 atoms, 243 k-points): from 9 s (bands at 192 k-points) to 27 s (bands at 1,235 k-points) on 16 vCPUs (AMD EPYC), summing to 1.8 min.", "BoltzTraP2, band interpolation and Boltzmann transport, 4 runs (7 atoms, 7 bands): from 6 s (76 irreducible k-points) to 14 s (1,235 irreducible k-points) on 4 vCPUs (AMD EPYC), summing to 34 s.", "Together these used 32 vCPU-minutes."]}}